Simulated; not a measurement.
{"material": "amorphous Si₆₃La₃₂Ti₅ oxynitride with 35% N", "family": "silicate, aluminate and oxynitride glasses", "design": {"Al": 0, "Mg": 0, "Sr": 0, "La": 32, "Y": 0, "Sc": 0, "Ta": 0, "Ti": 5, "nitrogen": 35}, "nominal_atomic_percent": {"Si": 24.55, "La": 12.47, "Ti": 1.95, "O": 39.67, "N": 21.36}, "method": "One small cell of this glass, which a learned potential quenched from the melt. r²SCAN in the DFT code relaxed the atoms without spin, in a cell whose volume the potential had set, and HSE06 was run on the result. A gap lies between a cell's highest filled and lowest empty levels at Γ, so tail and defect states count. The formation energy is from the elements' crystals and O₂ and N₂ molecules, with no correction. The quench is many orders of magnitude faster than any real melt's, and the glass has no hydrogen or pores, so a deposited film may be denser or lighter. This composition may crystallise, unmix or lose nitrogen when it is really melted.", "check_against_measurements": "None of these values has been checked against measurements.", "atoms_in_the_cell": {"La": 9, "N": 17, "O": 32, "Si": 20, "Ti": 2}, "shows_crystalline_order": false, "formation_energy_ev_per_atom": -2.463, "r2scan_gap_ev": 3.044, "hse06_gap_ev": 4.175, "relaxation": {"converged": true, "steps": 8, "energy_change_ev": -0.204, "largest_force_left_ev_per_angstrom": 0.043}, "structure_from_the_learned_potential": {"cubic_cell_side_angstrom": 10.296, "positions_angstrom": {"La": [[4.845, 2.191, 3.781], [1.931, 5.43, 6.52], [1.573, 4.358, 2.207], [9.454, 7.993, 0.039], [3.011, 9.245, 8.585], [8.122, 10.264, 4.031], [7.66, 4.62, 9.889], [3.94, 8.023, 4.56], [5.773, 0.85, 0.059]], "N": [[8.849, 2.752, 4.758], [6.645, 4.046, 5.745], [2.226, 2.098, 8.12], [10.128, 6.327, 6.108], [2.63, 9.944, 3.779], [9.962, 0.654, 7.582], [8.03, 2.727, 7.81], [6.775, 1.134, 5.815], [1.718, 4.859, 8.888], [9.827, 8.942, 5.087], [8.839, 4.328, 2.242], [4.696, 7.888, 2.025], [4.895, 1.115, 8.05], [5.437, 8.936, 6.914], [1.765, 9.615, 6.563], [1.002, 1.559, 5.387], [5.129, 6.012, 5.758]], "O": [[9.444, 8.433, 7.669], [5.371, 5.523, 0.572], [4.901, 7.72, 9.516], [0.476, 6.001, 0.74], [6.155, 9.066, 3.929], [3.423, 7.157, 7.344], [8.062, 6.61, 1.218], [9.666, 6.825, 3.336], [5.95, 3.11, 0.511], [7.066, 9.54, 1.471], [9.593, 1.824, 2.284], [4.201, 4.074, 2.449], [7.231, 6.004, 3.761], [8.958, 1.294, 10.048], [8.743, 6.3, 8.69], [4.078, 3.56, 6.788], [3.465, 0.121, 0.237], [4.865, 0.348, 2.308], [0.788, 0.098, 1.021], [7.324, 0.126, 8.362], [5.779, 5.192, 8.204], [1.071, 4.135, 4.399], [0.878, 2.708, 0.192], [3.004, 6.333, 0.6], [1.745, 7.034, 4.507], [7.072, 2.114, 2.968], [7.528, 6.759, 6.38], [0.307, 3.392, 6.785], [2.56, 2.039, 2.417], [1.33, 7.672, 9.301], [3.526, 1.268, 5.753], [3.427, 3.446, 0.021]], "Si": [[6.084, 0.226, 7.142], [8.462, 5.921, 2.644], [4.542, 6.971, 0.645], [0.187, 3.02, 5.14], [8.987, 6.887, 7.181], [3.743, 1.982, 7.245], [10.236, 1.452, 0.803], [5.726, 9.169, 2.348], [8.491, 2.906, 3.024], [0.129, 7.332, 4.734], [2.16, 0.338, 5.226], [7.609, 2.647, 6.135], [6.781, 5.755, 5.274], [4.688, 4.059, 0.911], [1.659, 6.198, 9.922], [5.36, 4.588, 6.763], [2.055, 3.303, 9.405], [0.824, 1.824, 7.119], [8.563, 1.25, 8.395], [0.038, 9.446, 6.658]], "Ti": [[2.659, 0.348, 1.978], [5.229, 7.234, 7.559]]}}, "structure_relaxed_by_dft": {"cubic_cell_side_angstrom": 10.296, "positions_angstrom": {"La": [[4.914, 2.188, 3.82], [1.854, 5.465, 6.552], [1.485, 4.345, 2.214], [9.478, 7.967, 0.062], [3.059, 9.269, 8.581], [8.122, 10.247, 4.015], [7.551, 4.617, 9.76], [3.883, 7.962, 4.548], [5.77, 0.814, 0.098]], "N": [[8.872, 2.734, 4.778], [6.681, 4.057, 5.739], [2.255, 2.11, 8.117], [10.051, 6.357, 6.06], [2.614, 9.895, 3.761], [9.944, 0.674, 7.556], [8.022, 2.758, 7.823], [6.773, 1.157, 5.824], [1.731, 4.861, 8.919], [9.812, 8.972, 5.097], [8.967, 4.356, 2.336], [4.735, 7.883, 2.01], [4.899, 1.093, 8.07], [5.447, 8.958, 6.954], [1.742, 9.641, 6.575], [1.062, 1.581, 5.385], [5.128, 5.999, 5.726]], "O": [[9.427, 8.447, 7.672], [5.351, 5.49, 0.589], [4.931, 7.684, 9.5], [0.493, 6.053, 0.754], [6.125, 9.039, 3.986], [3.417, 7.16, 7.262], [8.038, 6.562, 1.19], [9.634, 6.953, 3.272], [5.927, 3.079, 0.539], [7.108, 9.541, 1.573], [9.61, 1.839, 2.265], [4.183, 4.054, 2.478], [7.266, 6.015, 3.761], [8.947, 1.326, 10.039], [8.722, 6.302, 8.66], [4.108, 3.52, 6.722], [3.502, 0.08, 0.266], [4.892, 0.346, 2.353], [0.765, 0.08, 0.981], [7.336, 0.146, 8.368], [5.749, 5.174, 8.172], [1.07, 4.139, 4.415], [0.867, 2.706, 0.172], [3.009, 6.351, 0.602], [1.698, 7.037, 4.487], [7.095, 2.173, 2.951], [7.46, 6.79, 6.411], [0.29, 3.352, 6.814], [2.494, 2.011, 2.405], [1.344, 7.649, 9.251], [3.564, 1.202, 5.76], [3.415, 3.425, 0.057]], "Si": [[6.102, 0.245, 7.148], [8.485, 5.943, 2.632], [4.558, 6.962, 0.634], [0.203, 3.021, 5.173], [8.942, 6.92, 7.165], [3.767, 1.96, 7.236], [10.231, 1.447, 0.786], [5.748, 9.147, 2.404], [8.529, 2.923, 3.046], [0.091, 7.375, 4.708], [2.169, 0.314, 5.208], [7.632, 2.654, 6.137], [6.787, 5.767, 5.264], [4.677, 4.03, 0.944], [1.675, 6.212, 9.932], [5.359, 4.583, 6.719], [2.069, 3.301, 9.414], [0.87, 1.794, 7.104], [8.565, 1.273, 8.396], [0.024, 9.463, 6.666]], "Ti": [[2.674, 0.334, 1.988], [5.212, 7.241, 7.523]]}}, "run_times": ["a learned potential's quench at 7 K/ps in LAMMPS, 4 melts to a run, 4 runs (400 to 403 atoms): 2,742 to 4,805 s each on 4 vCPUs (AMD EPYC, Intel Xeon).", "a learned potential's quench of 6 small cells in LAMMPS (82 atoms): 242 s on 4 vCPUs (AMD EPYC).", "r²SCAN relaxation, 6 runs (77 to 82 atoms): 47 to 117 s each on 16 vCPUs (Intel Xeon).", "r²SCAN single point, 6 runs (77 to 82 atoms): 10 to 16 s each on 16 vCPUs (Intel Xeon).", "HSE06 single point, 6 runs (77 to 82 atoms): 21 to 40 s each on 16 vCPUs (Intel Xeon)."]}